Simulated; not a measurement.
{"formula": "FrAuS2", "space_group": "Cmcm", "property": "relaxed structure and formation energy", "method": {"name": "r²SCAN+rVV10", "program": "our DFT code", "known_error": "On compounds with a large volume per atom in our tests, it missed measured formation enthalpies by 0.06 eV per atom and volumes by 1.7% on average."}, "notes": ["The values with spin–orbit coupling rest on a further run, with no atom moved. All the others leave it out. In our tests on six compounds, our DFT code and VASP differed by 0.01 eV per atom on average in the coupling's effect on the formation energy.", "The hull is built from a list of measured and predicted phases of these elements, in the same method. Most of those were relaxed by a learned potential and then loosely by DFT, which in a few left the potential's cell as it was.", "The formation energy is relative to bcc Fr (a calculated form, as the solid has never been made), fcc Au and orthorhombic S₈.", "Our list of phases has no other structure of this formula, so none was compared.", "Nearly all the compounds of Fr from which the hull is built are copies of like elements' compounds, so a missing competing phase is likelier than usual.", "Francium has no stable isotope, so this crystal is radioactive.", "The gap in r²SCAN+rVV10 is typically 20 to 30% too narrow, by our tests."], "values": {"formation_energy_eV_per_atom": -0.631, "energy_above_hull_meV_per_atom": 39, "band_gap_eV": 1.26, "gap_is_direct": false, "least_direct_gap_eV": 1.62, "density_g_per_cm3": 5.27, "volume_Å3_per_atom": 38.16, "magnetic_order": "none", "formation_energy_with_spin_orbit_eV_per_atom": -0.647, "band_gap_with_spin_orbit_eV": 1.27, "least_direct_gap_with_spin_orbit_eV": 1.63, "dimensions_of_bonding": 3, "is_polar": false, "nearest_neighbours_Å": {"Au–S": 2.35, "Fr–S": 3.54}, "neighbours": {"Fr": "6 S (2 at 3.54 and 4 at 3.67 Å)", "Au": "4 S (2 at 2.35 and 2 at 2.36 Å) [AuS₄ square, angles 84 to 98°]", "S": "2 Au at 2.35 and 2.36 Å (96° apart) and 3 Fr (1 at 3.54 and 2 at 3.67 Å)"}, "shortest_distances_of_other_pairs_Å": {"Au–Au": 3.51, "Fr–Au": 3.89}, "lowest_mixture_of_other_formulas": [{"formula": "Fr2Au2S3", "space_group": "C2/c", "share_of_atoms": 0.583, "formation_energy_eV_per_atom": -0.75, "structure_is_by_analogy": true}, {"formula": "FrAuS3", "space_group": "C2/c", "share_of_atoms": 0.417, "formation_energy_eV_per_atom": -0.558, "structure_is_by_analogy": true}], "energy_above_that_mixture_meV_per_atom": 39}, "structure": {"cell": {"a": 6.309, "b": 13.796, "c": 7.014}, "sites": [["Fr", "4c", 0, 0.1636, 0.25], ["Au", "4c", 0, 0.4983, 0.25], ["S", "8f", 0, 0.3861, 0.5024]], "relaxed_in": "r²SCAN+rVV10", "before_relaxation": {"source": "a guess, made by putting other elements into another crystal's structure, with its cell estimated from like compounds, by learned potentials and a fit to DFT's volumes", "space_group": "Cmcm", "cell": {"a": 6.229, "b": 14.419, "c": 7.135}, "sites": [["Fr", "4c", 0, 0.1729, 0.25], ["Au", "4c", 0, 0.4992, 0.25], ["S", "8f", 0, 0.389, 0.5016]]}}, "notes_on_the_results": {"notes": ["DFT reaches this structure both by itself and after a learned potential has taken the relaxation's first steps. No distortion of lower symmetry was looked for, except any that an order of spins or orbitals brings, so the crystal may be unstable against one.", "Through its 4 S, Au shares edges with 2 Au. That count leaves out Fr.", "The relaxed crystal is itself among the listed phases, one built by analogy with a form of CsAuS₂.", "No moments survive from a start with parallel spins.", "The band gap is indirect, from a point near k = (0.42, 0, 0) to the zone-boundary point k = (0, 1, 0.5). The least direct gap lies at a point near k = (0, 1, 0.42). Here k is in the reciprocal axes of the conventional cell."]}, "run_times": {"relaxation_and_ground_state": ["The learned potential PET-MAD, first guess at the structure, which DFT may not use (8 atoms): 14 s on 4 vCPUs (Intel Xeon).", "Our DFT code, r²SCAN+rVV10 single point, 3 runs (8 atoms): from 27 s (24 k-points) to 49 s (36 k-points, spin-polarised) on 4 vCPUs (Intel Xeon), summing to 2.0 min.", "Our DFT code, r²SCAN+rVV10 relaxation, 3 runs (8 atoms): from 68 s (24 k-points, 4 steps) to 3.0 min (36 k-points, 8 steps) on 4 vCPUs (Intel Xeon), summing to 6.3 min.", "Our DFT code, r²SCAN+rVV10 relaxation (8 atoms, 144 k-points, 2 steps): 24 s on 16 vCPUs (Intel Xeon).", "Our DFT code, r²SCAN+rVV10 single point with band energies (8 atoms, 36 k-points, bands at 64 k-points): 21 s on 16 vCPUs (Intel Xeon).", "Our DFT code, r²SCAN+rVV10 single point with band energies, 2 runs (8 atoms, 36 k-points): 24 s (bands at 7 k-points) and 25 s (bands at 29 k-points) on 4 vCPUs (Intel Xeon).", "Our DFT code, r²SCAN+rVV10+SOC single point with band energies (8 atoms, 24 k-points, bands at 13 k-points): 35 s on 16 vCPUs (Intel Xeon).", "Together these used 59 vCPU-minutes."]}}